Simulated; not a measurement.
{"formula": "RbTe2F9", "space_group": "P-1", "property": "orbital make-up of the electronic states", "method": {"name": "r²SCAN+rVV10, with Löwdin's projections of the states", "program": "our DFT code", "known_error": "In our tests on 61 crystals, our DFT code and VASP agreed within 0.05 eV on a centre and 1 point on a share nine times in ten, but another choice of orbitals often changes a share by 10 to 60% of itself, and typically moves a centre by 0.1 eV, or by 0.3 for an early metal's d and 0.7 for a metal's p."}, "notes": ["Our DFT code projects the states on free atoms' orbitals, made orthogonal by Löwdin's method, and our own script averages over energy, so counts and shares are approximate.", "A shell's centre is the mean energy of the middle 80% of its filled states, over all its element's atoms, and its marks are the means around their 10% and 90% points. Its count includes its share of the bonds, so a formally empty shell has one too.", "What a shell has below the lowest energy that is counted, as in the 2s bands of N, O and F, is left out, so its count can be short.", "Energies are from the valence-band top, and states are counted down to −12 eV, or −17 for Rb 4p and Te 5s. A shell may have gaps between its marks, so its centre is a mean and needn't be a level. Weight in a distant band can pull a mark far out, and the centre too.", "The shares of the highest filled and the lowest empty state are means over any states that are degenerate with them. Those within 0.3 eV can differ, since a flatter band nearby can outweigh that state.", "The rest of the states lies in shells that aren't named, such as most elements' outer s, or in no orbital, as between the atoms. Most metals' empty p shells aren't projected on, so their neighbours' counts and shares take in part of that weight.", "These states are calculated without spin–orbit coupling, which would split Rb 4p and Te 5p.", "The remaining notes are on the crystal's structure and ground state.", "The gap of a halide in r²SCAN+rVV10 is typically 25 to 35% too narrow, by our tests."], "values": {"filled_shells": {"Rb 4p": {"electrons_per_atom": 6.0, "centre_eV": -7.34, "lower_mark_eV": -7.4, "upper_mark_eV": -6.6}, "Te 5s": {"electrons_per_atom": 1.6, "centre_eV": -7.45, "lower_mark_eV": -10.3, "upper_mark_eV": -0.3}, "Te 5p": {"electrons_per_atom": 1.5, "centre_eV": -4.51, "lower_mark_eV": -5.8, "upper_mark_eV": -0.5}, "F 2p": {"electrons_per_atom": 5.6, "centre_eV": -3.01, "lower_mark_eV": -5.5, "upper_mark_eV": -1.6}}, "shares_within_0.3_eV_of_the_valence_band_top_percent": {"F 2p": 61, "Te 5s": 23, "Te 5p": 14, "the rest": 2}, "shares_within_0.3_eV_of_the_conduction_band_bottom_percent": {"Te 5p": 70, "F 2p": 20, "the rest": 10}, "shares_of_the_highest_filled_state_percent": {"F 2p": 59, "Te 5s": 24, "Te 5p": 15, "the rest": 2}, "shares_of_the_lowest_empty_state_percent": {"Te 5p": 70, "F 2p": 19, "Te 5s": 1, "the rest": 10}}, "structure": {"cell": {"a": 4.624, "b": 9.25, "c": 9.511, "alpha": 106.62, "beta": 93.85, "gamma": 96.71}, "sites": [["Rb", "2i", 0.1322, 0.2717, 0.0344], ["Te", "2i", 0.1268, 0.4049, 0.6674], ["Te", "2i", 0.3681, 0.9584, 0.6904], ["F", "2i", 0.08, 0.4264, 0.3487], ["F", "2i", 0.1587, 0.6074, 0.2012], ["F", "2i", 0.127, 0.9551, 0.8526], ["F", "2i", 0.2095, 0.7315, 0.4684], ["F", "2i", 0.2205, 0.2251, 0.7325], ["F", "2i", 0.2728, 0.0488, 0.4127], ["F", "2i", 0.3273, 0.5409, 0.856], ["F", "2i", 0.3783, 0.904, 0.1529], ["F", "2i", 0.4984, 0.7925, 0.7401]], "relaxed_in": "r²SCAN+rVV10", "starting_structure": "a guess, made by putting other elements into another crystal's structure, and relaxing or resizing it with learned potentials"}, "ground_state": {"method": "r²SCAN+rVV10", "program": "our DFT code", "energy_above_hull_meV_per_atom": 0, "magnetic_order": "none"}, "notes_on_the_results": {"notes": ["The highest energy at which Rb 4p holds most of the states is −7.21 eV, and the next band begins 1.20 eV above that."]}, "run_times": {"this_property": ["Our DFT code, r²SCAN+rVV10 single point with density of states (24 atoms, 54 k-points, 504-point k-mesh for the density of states): 1.9 min on 16 vCPUs (Intel Xeon)."]}}